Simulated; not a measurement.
{"material": "P-4m2 CdZnTe₂(100) [zincblende (110)] on Pm-3m SrTiO₃(110)", "family": "junctions of semiconductors and insulators", "design": {"substrate": "SrTiO3", "film": "CdZnTe2", "fit": 1}, "method": "One abrupt interface between two stoichiometric slabs in vacuum, at 0 K, with the film strained to the substrate. Indices are on the axes of each space group's standard setting. Each crystal was relaxed beforehand in r²SCAN+rVV10 in VASP. The learned potential PET-MAD ranked its faces and endings, and with D3 chose the arrangement, and but for magnetic metals and some other magnets set the film's thinning and inner displacements and each slab's far face, which DFT holds as they are. r²SCAN+rVV10 in our DFT code (PAW, 480 eV, dipole correction) relaxed up to 6 Å on each side of the interface, and the same atoms of each slab alone, for up to three pairs of endings. The values are those of the pair with the highest work of separation less the cost of its two cuts, which is the potential's less what the bare slabs gain in DFT. Band edges are those of the unstrained bulk crystals in HSE06, plus any spin–orbit shift from r²SCAN in VASP, lined up by the atoms' potentials in each slab's middle, and followed to the interface along any field there.", "check_against_measurements": {"summary": "The valence offsets were compared with published measurements on 103 pairs, whatever face was measured, and the conduction offsets on 40, many of them derived from measured gaps. They were 0.91 and 0.93 eV off (root mean square). Half of the valence offsets were within 0.38 eV, but 19 missed by over 1 eV, and the worst by 3.9 eV. Sorted afterwards, those with a face that is said to be made neutral by a partly filled plane, or with a warning of a field, did no better than predicting no change, and those with a gap of over 6 eV were about 1.2 eV off. The work and the dipole are unchecked. About a fifth of the library was added after this comparison: most of its magnets, ordered alloys and semimetals, every crystal of over 24 atoms, and those with Pr, Nd or a noble gas.", "properties": {"valence offset": {"bar": "missed, with a mean error in a change of 0.92 eV, against a bar of 0.35 and 1.76 for predicting no change", "least_change_taken_as_resolved": "0.95 eV"}, "conduction offset": {"bar": "missed, with a mean error in a change of 0.70 eV, against a bar of 0.35 and 1.42 for predicting no change", "least_change_taken_as_resolved": "0.95 eV"}}}, "warnings": ["Under this face, CdZnTe₂'s ordered cell has planes with unlike shares of Cd and Zn, where a random alloy's are alike. So its bare levels and the values belong to this ordering and ending, and needn't be the alloy's.", "CdZnTe₂ is a small ordered cell, which stands for a crystal whose mixed atoms are usually disordered. Its gap and band edges may differ from a random one's by a few tenths of an eV.", "Nothing tests how far the two crystals would react in time, or whether this interface could be grown. Other faces, endings or oxygen contents can give very different values."], "caution": "Some of these results are doubtful; see the notes after them.", "substrate": {"formula": "SrTiO3", "space_group": "Pm-3m", "lattice_lengths_A": [3.902, 3.902, 3.902], "face": "(110)", "cells_in_the_ending": 1, "outer_planes_before_relaxing": "O, SrTiO at 1.4 Å, O₂ at 2.8 Å (the cut goes through a plane of O₂, and leaves it partly filled, with O)", "on_the_relaxed_bare_face": "each element's outermost atom lies at a depth of 0.0 Å for O, 1.0 Å for Ti and 1.0 Å for Sr", "hse06_gap_eV": 3.34, "r2scan_rvv10_gap_without_spin_orbit_coupling_eV": 2.27, "spin_orbit_coupling_included": true, "bare_ionisation_energy_eV": 7.16, "bare_electron_affinity_eV": 3.83}, "film": {"formula": "CdZnTe2", "space_group": "P-4m2", "lattice_lengths_A": [4.431, 4.431, 6.381], "face": "(100)", "cells_in_the_ending": 1, "outer_planes_before_relaxing": "ZnTe, CdTe at 2.2 Å", "on_the_relaxed_bare_face": "each element's outermost atom lies at a depth of 0.0 Å for Te, 0.8 Å for Zn and 2.3 Å for Cd", "note": "The lattice lengths are the unstrained crystal's, and the bare levels the strained film's.", "hse06_gap_eV": 1.53, "r2scan_rvv10_gap_without_spin_orbit_coupling_eV": 1.36, "spin_orbit_coupling_included": true, "bare_ionisation_energy_eV": 5.43, "bare_electron_affinity_eV": 3.9}, "fit": "3 cells of CdZnTe₂(100) on 4 of SrTiO₃(110), with [011] along [001], in 86.1 Å² and 200 atoms; the film is strained by +1.7% and −0.1% in the plane and −0.3% along its normal", "values": {"valence_offset_eV": 2.37, "conduction_offset_eV": 0.56, "work_of_separation_J_per_m2": 0.42, "shortest_distance_across_A": 1.92, "interface_dipole_eV": 0.63, "alignment": "staggered (type II), with the lower conduction edge in SrTiO₃ and the higher valence edge in CdZnTe₂"}, "standard_errors": {}, "definitions": {"valence_offset_eV": "The film's valence edge less the substrate's.", "conduction_offset_eV": "The film's conduction edge less the substrate's.", "work_of_separation_J_per_m2": "The energy to part the interface into two relaxed slabs, with the film still strained.", "shortest_distance_across_A": "The shortest distance between an atom of the substrate and one of the film.", "interface_dipole_eV": "How far joining raises the film's levels against the substrate's, from where a common vacuum level puts them."}, "search": ["the learned potential PET-MAD, with D3's dispersion, relaxed 32 placings of 2 pairs of endings, and has a work of separation of 0.49 J/m² for this one", "SrTiO₃ ends, before relaxing and in one cell of its face, in O, SrTiO at 1.4 Å, O₂ at 2.8 Å (the cut goes through a plane of O₂, and leaves it partly filled, with O)", "CdZnTe₂ ends, before relaxing and in one cell of its face, in ZnTe, CdTe at 2.2 Å", "CdZnTe₂'s indices are on its ordered cell's axes, and its (100) is the (110) face of its parent zincblende"], "other_endings": ["in the same DFT with CdZnTe₂ ending in CdTe, ZnTe at 2.2 Å, which ranks 0.03 J/m² behind: valence offset +2.36 eV, conduction offset +0.55 eV, dipole +0.50 eV and work of separation 0.39 J/m², with a bare ionisation energy of 5.31 eV for CdZnTe₂ and Cd–O nearest across (its joined cell's furthest atom, of Cd, moved 0.78 Å)"], "bonding": "shortest distance across 1.92 Å (Zn–O, the film's atom first); contacts within 1.17 times their covalent radii and 0.7 Å of both atoms' shortest: Zn–O 2.3 per nm² at 1.92–2.00 Å, Te–Ti 1.2 per nm² at 3.03 Å, Te–Sr 3.5 per nm² at 3.40–3.66 Å", "structure": {"cell_A": [[7.804, 0.0, 0.0], [0.0, 11.036, 0.0], [0.0, 0.0, 53.76]], "symbols": "O Sr Ti O O O Sr Ti O O O Sr Ti O O O Sr Ti O O O Sr Ti O O O Sr Ti O O O Sr Ti O O O Sr Ti O O O Sr Ti O O O Sr Ti O O O Sr Ti O O O Sr Ti O O O Sr Ti O O O Sr Ti O O O Sr Ti O O O Sr Ti O O O Sr Ti O O O Sr Ti O O O Sr Ti O O O Sr Ti O O O Sr Ti O O O Sr Ti O O O Sr Ti O O O Sr Ti O O O Sr Ti O O O Sr Ti O O O Sr Ti O O O Sr Ti O O Cd Te Zn Te Cd Te Zn Te Cd Te Zn Te Cd Te Zn Te Cd Te Zn Te Cd Te Zn Te Cd Te Zn Te Cd Te Zn Te Cd Te Zn Te Cd Te Zn Te Cd Te Zn Te Cd Te Zn Te Cd Te Zn Te Cd Te Zn Te Cd Te Zn Te", "substrate_atoms": 140, "positions_from_the_learned_potential_A": [[1.95, 4.44, 6.57], [0.0, 0.07, 7.65], [1.95, 3.03, 7.59], [0.0, 2.6, 7.47], [1.95, 1.2, 8.88], [1.95, 3.96, 9.14], [0.0, 2.79, 10.42], [1.95, 0.07, 10.37], [0.0, 11.02, 10.38], [1.95, 4.14, 11.76], [1.95, 1.38, 11.76], [0.0, 0.0, 13.14], [1.95, 2.76, 13.14], [0.0, 2.76, 13.14], [1.95, 1.38, 14.52], [1.95, 4.14, 14.52], [0.0, 2.76, 15.9], [1.95, 0.0, 15.9], [0.0, 0.0, 15.9], [1.95, 4.14, 17.28], [1.95, 1.38, 17.28], [0.0, 0.0, 18.66], [1.95, 2.76, 18.66], [0.0, 2.76, 18.66], [1.97, 1.4, 20.11], [1.97, 4.16, 19.97], [0.03, 2.76, 21.37], [1.94, 0.05, 21.44], [7.8, 10.99, 21.37], [1.91, 3.92, 22.58], [1.9, 1.13, 22.94], [0.02, 11.0, 24.28], [1.92, 2.99, 24.22], [0.05, 2.57, 24.21], [1.94, 4.48, 25.14], [1.95, 9.96, 6.57], [0.0, 5.59, 7.65], [1.95, 8.55, 7.59], [0.0, 8.12, 7.47], [1.95, 6.72, 8.88], [1.95, 9.48, 9.14], [0.0, 8.31, 10.42], [1.95, 5.58, 10.37], [0.0, 5.5, 10.38], [1.95, 9.66, 11.76], [1.95, 6.9, 11.76], [0.0, 5.52, 13.14], [1.95, 8.28, 13.14], [0.0, 8.28, 13.14], [1.95, 6.9, 14.52], [1.95, 9.66, 14.52], [0.0, 8.28, 15.9], [1.95, 5.52, 15.9], [0.0, 5.52, 15.9], [1.95, 9.66, 17.28], [1.95, 6.9, 17.28], [0.0, 5.52, 18.66], [1.95, 8.28, 18.66], [0.0, 8.28, 18.66], [1.98, 6.92, 20.11], [1.96, 9.66, 20.02], [0.02, 8.25, 21.38], [1.92, 5.53, 21.45], [0.0, 5.49, 21.34], [1.87, 9.47, 22.72], [1.87, 6.67, 22.98], [7.72, 5.51, 24.26], [1.96, 8.4, 24.15], [0.02, 8.11, 24.38], [2.2, 9.71, 25.41], [5.86, 4.44, 6.57], [3.9, 0.07, 7.65], [5.85, 3.03, 7.59], [3.9, 2.6, 7.47], [5.85, 1.2, 8.88], [5.85, 3.96, 9.14], [3.9, 2.79, 10.42], [5.85, 0.07, 10.37], [3.9, 11.02, 10.38], [5.85, 4.14, 11.76], [5.85, 1.38, 11.76], [3.9, 0.0, 13.14], [5.85, 2.76, 13.14], [3.9, 2.76, 13.14], [5.85, 1.38, 14.52], [5.85, 4.14, 14.52], [3.9, 2.76, 15.9], [5.85, 0.0, 15.9], [3.9, 0.0, 15.9], [5.85, 4.14, 17.28], [5.85, 1.38, 17.28], [3.9, 0.0, 18.66], [5.85, 2.76, 18.66], [3.9, 2.76, 18.66], [5.83, 1.41, 20.14], [5.83, 4.16, 20.0], [3.87, 2.8, 21.36], [5.88, 11.02, 21.41], [3.91, 10.97, 21.49], [5.95, 3.97, 22.69], [5.92, 1.09, 23.03], [3.86, 0.06, 24.13], [5.85, 2.79, 24.02], [3.91, 2.64, 24.0], [5.83, 3.84, 25.49], [5.86, 9.96, 6.57], [3.9, 5.59, 7.65], [5.85, 8.55, 7.59], [3.9, 8.12, 7.47], [5.85, 6.72, 8.88], [5.85, 9.48, 9.14], [3.9, 8.31, 10.42], [5.85, 5.58, 10.37], [3.9, 5.5, 10.38], [5.85, 9.66, 11.76], [5.85, 6.9, 11.76], [3.9, 5.52, 13.14], [5.85, 8.28, 13.14], [3.9, 8.28, 13.14], [5.85, 6.9, 14.52], [5.85, 9.66, 14.52], [3.9, 8.28, 15.9], [5.85, 5.52, 15.9], [3.9, 5.52, 15.9], [5.85, 9.66, 17.28], [5.85, 6.9, 17.28], [3.9, 5.52, 18.66], [5.85, 8.28, 18.66], [3.9, 8.28, 18.66], [5.84, 6.94, 20.11], [5.83, 9.7, 19.97], [3.89, 8.29, 21.38], [5.86, 5.57, 21.42], [3.91, 5.48, 21.48], [5.92, 9.38, 22.58], [5.92, 6.64, 22.96], [3.92, 5.49, 24.11], [5.81, 8.45, 24.16], [3.88, 8.04, 24.06], [5.69, 9.86, 25.14], [3.35, 7.37, 46.49], [0.89, 6.34, 47.19], [7.66, 7.08, 44.91], [5.17, 6.08, 44.85], [3.73, 7.09, 42.66], [1.04, 6.24, 42.65], [7.64, 7.09, 40.45], [5.16, 6.09, 40.45], [3.73, 7.09, 38.24], [1.04, 6.24, 38.24], [7.64, 7.09, 36.03], [5.16, 6.09, 36.03], [3.73, 7.09, 33.82], [1.04, 6.24, 33.82], [7.66, 7.04, 31.6], [5.17, 6.09, 31.63], [3.71, 7.14, 29.46], [1.1, 6.08, 29.43], [7.29, 7.46, 27.94], [5.09, 6.4, 27.14], [5.95, 0.01, 46.49], [3.5, 10.02, 47.19], [2.46, 10.76, 44.91], [7.77, 9.76, 44.85], [6.33, 10.77, 42.66], [3.64, 9.91, 42.65], [2.44, 10.77, 40.45], [7.76, 9.76, 40.45], [6.33, 10.77, 38.24], [3.64, 9.91, 38.24], [2.44, 10.77, 36.03], [7.76, 9.76, 36.03], [6.33, 10.77, 33.82], [3.64, 9.91, 33.82], [2.39, 10.8, 31.64], [7.75, 9.73, 31.67], [6.21, 10.94, 29.64], [3.62, 9.91, 29.5], [2.33, 10.44, 27.26], [7.63, 9.93, 27.53], [0.75, 3.69, 46.49], [6.1, 2.67, 47.19], [5.06, 3.4, 44.91], [2.57, 2.4, 44.85], [1.13, 3.41, 42.66], [6.24, 2.56, 42.65], [5.04, 3.41, 40.45], [2.56, 2.41, 40.45], [1.13, 3.41, 38.24], [6.24, 2.56, 38.24], [5.04, 3.41, 36.03], [2.56, 2.41, 36.03], [1.13, 3.41, 33.82], [6.24, 2.56, 33.82], [5.03, 3.44, 31.61], [2.53, 2.43, 31.56], [1.22, 3.18, 29.13], [6.24, 2.7, 29.36], [5.01, 3.66, 27.21], [2.7, 2.06, 26.99]], "relaxed_positions_A": [[1.95, 4.44, 6.57], [0.0, 0.07, 7.65], [1.95, 3.03, 7.59], [0.0, 2.6, 7.47], [1.95, 1.2, 8.88], [1.95, 3.96, 9.14], [0.0, 2.79, 10.42], [1.95, 0.07, 10.37], [0.0, 11.02, 10.38], [1.95, 4.14, 11.76], [1.95, 1.38, 11.76], [0.0, 0.0, 13.14], [1.95, 2.76, 13.14], [0.0, 2.76, 13.14], [1.95, 1.38, 14.52], [1.95, 4.14, 14.52], [0.0, 2.76, 15.9], [1.95, 0.0, 15.9], [0.0, 0.0, 15.9], [1.95, 4.14, 17.28], [1.95, 1.38, 17.28], [0.0, 0.0, 18.66], [1.95, 2.76, 18.66], [0.0, 2.76, 18.66], [1.97, 1.4, 20.1], [1.97, 4.16, 19.96], [0.03, 2.74, 21.38], [1.94, 0.05, 21.44], [7.8, 11.0, 21.37], [1.92, 3.92, 22.58], [1.9, 1.14, 22.93], [0.03, 11.0, 24.27], [1.91, 3.0, 24.23], [0.05, 2.59, 24.2], [1.93, 4.5, 25.13], [1.95, 9.96, 6.57], [0.0, 5.59, 7.65], [1.95, 8.55, 7.59], [0.0, 8.12, 7.47], [1.95, 6.72, 8.88], [1.95, 9.48, 9.14], [0.0, 8.31, 10.42], [1.95, 5.58, 10.37], [0.0, 5.5, 10.38], [1.95, 9.66, 11.76], [1.95, 6.9, 11.76], [0.0, 5.52, 13.14], [1.95, 8.28, 13.14], [0.0, 8.28, 13.14], [1.95, 6.9, 14.52], [1.95, 9.66, 14.52], [0.0, 8.28, 15.9], [1.95, 5.52, 15.9], [0.0, 5.52, 15.9], [1.95, 9.66, 17.28], [1.95, 6.9, 17.28], [0.0, 5.52, 18.66], [1.95, 8.28, 18.66], [0.0, 8.28, 18.66], [1.97, 6.91, 20.1], [1.97, 9.65, 20.02], [0.02, 8.24, 21.39], [1.92, 5.52, 21.46], [0.0, 5.48, 21.34], [1.87, 9.48, 22.72], [1.87, 6.67, 22.97], [7.71, 5.51, 24.28], [1.96, 8.41, 24.15], [0.02, 8.12, 24.37], [2.2, 9.71, 25.41], [5.86, 4.44, 6.57], [3.9, 0.07, 7.65], [5.85, 3.03, 7.59], [3.9, 2.6, 7.47], [5.85, 1.2, 8.88], [5.85, 3.96, 9.14], [3.9, 2.79, 10.42], [5.85, 0.07, 10.37], [3.9, 11.02, 10.38], [5.85, 4.14, 11.76], [5.85, 1.38, 11.76], [3.9, 0.0, 13.14], [5.85, 2.76, 13.14], [3.9, 2.76, 13.14], [5.85, 1.38, 14.52], [5.85, 4.14, 14.52], [3.9, 2.76, 15.9], [5.85, 0.0, 15.9], [3.9, 0.0, 15.9], [5.85, 4.14, 17.28], [5.85, 1.38, 17.28], [3.9, 0.0, 18.66], [5.85, 2.76, 18.66], [3.9, 2.76, 18.66], [5.83, 1.41, 20.13], [5.83, 4.16, 20.0], [3.87, 2.78, 21.36], [5.87, 11.02, 21.42], [3.91, 10.98, 21.48], [5.94, 3.97, 22.68], [5.92, 1.09, 23.03], [3.85, 0.07, 24.13], [5.84, 2.8, 24.03], [3.92, 2.65, 23.99], [5.84, 3.87, 25.48], [5.86, 9.96, 6.57], [3.9, 5.59, 7.65], [5.85, 8.55, 7.59], [3.9, 8.12, 7.47], [5.85, 6.72, 8.88], [5.85, 9.48, 9.14], [3.9, 8.31, 10.42], [5.85, 5.58, 10.37], [3.9, 5.5, 10.38], [5.85, 9.66, 11.76], [5.85, 6.9, 11.76], [3.9, 5.52, 13.14], [5.85, 8.28, 13.14], [3.9, 8.28, 13.14], [5.85, 6.9, 14.52], [5.85, 9.66, 14.52], [3.9, 8.28, 15.9], [5.85, 5.52, 15.9], [3.9, 5.52, 15.9], [5.85, 9.66, 17.28], [5.85, 6.9, 17.28], [3.9, 5.52, 18.66], [5.85, 8.28, 18.66], [3.9, 8.28, 18.66], [5.84, 6.94, 20.11], [5.83, 9.71, 19.96], [3.88, 8.28, 21.38], [5.86, 5.57, 21.42], [3.91, 5.49, 21.46], [5.92, 9.38, 22.57], [5.92, 6.64, 22.95], [3.92, 5.49, 24.09], [5.81, 8.45, 24.15], [3.88, 8.04, 24.04], [5.68, 9.88, 25.11], [3.34, 7.38, 46.49], [0.89, 6.36, 47.2], [7.66, 7.09, 44.91], [5.16, 6.09, 44.86], [3.72, 7.11, 42.66], [1.03, 6.25, 42.66], [7.63, 7.11, 40.45], [5.15, 6.1, 40.45], [3.72, 7.11, 38.25], [1.03, 6.25, 38.25], [7.63, 7.11, 36.04], [5.15, 6.1, 36.04], [3.72, 7.11, 33.83], [1.03, 6.25, 33.83], [7.65, 7.06, 31.61], [5.16, 6.1, 31.63], [3.69, 7.15, 29.49], [1.09, 6.09, 29.42], [7.31, 7.51, 27.94], [5.08, 6.44, 27.14], [5.94, 0.02, 46.49], [3.49, 10.04, 47.2], [2.45, 10.77, 44.91], [7.77, 9.77, 44.86], [6.32, 10.79, 42.66], [3.63, 9.93, 42.66], [2.43, 10.79, 40.45], [7.75, 9.78, 40.45], [6.32, 10.79, 38.25], [3.63, 9.93, 38.25], [2.43, 10.79, 36.04], [7.75, 9.78, 36.04], [6.32, 10.79, 33.83], [3.63, 9.93, 33.83], [2.38, 10.82, 31.65], [7.75, 9.75, 31.68], [6.21, 10.96, 29.67], [3.62, 9.92, 29.51], [2.31, 10.43, 27.28], [7.59, 9.99, 27.51], [0.74, 3.7, 46.49], [6.09, 2.68, 47.2], [5.05, 3.41, 44.91], [2.56, 2.42, 44.86], [1.12, 3.43, 42.66], [6.23, 2.57, 42.66], [5.03, 3.43, 40.45], [2.55, 2.42, 40.45], [1.12, 3.43, 38.25], [6.23, 2.57, 38.25], [5.03, 3.43, 36.04], [2.55, 2.42, 36.04], [1.12, 3.43, 33.83], [6.23, 2.57, 33.83], [5.02, 3.45, 31.62], [2.52, 2.45, 31.55], [1.22, 3.18, 29.12], [6.24, 2.71, 29.37], [5.02, 3.7, 27.21], [2.73, 2.06, 26.99]], "largest_force_eV_per_A": 0.053}, "notes_on_the_results": {"warnings": ["SrTiO₃'s bare levels, and so the dipole, are those of its partly filled plane, and may be far from a real surface's. So may the line-up, where the crystals hardly bond."]}, "run_times": ["structure search with the learned potential PET-MAD and D3 (200 atoms): 716 s on 16 vCPUs (AMD EPYC).", "r²SCAN+rVV10 potentials and edges of a bulk crystal in our DFT code, 2 runs (4 to 5 atoms): 4 to 5 s each on 16 vCPUs (AMD EPYC).", "HSE06 band edges of a bulk crystal in our DFT code, 2 runs (4 to 5 atoms): 5 to 8 s each on 16 vCPUs (AMD EPYC, Intel Xeon).", "r²SCAN+rVV10 relaxation of a slab in our DFT code, 5 runs (60 to 200 atoms): 48 to 2,827 s each on 16 vCPUs (AMD EPYC, Intel Xeon).", "r²SCAN+rVV10 single point of a slab in our DFT code, 5 runs (60 to 200 atoms): 49 to 571 s each on 16 vCPUs (AMD EPYC)."]}